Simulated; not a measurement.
{"property": "ideal tensile strength", "host": "Mo", "host_structure": "bcc", "load": "tension along [1 0 0]", "guest": "Sc on 1 of 16 Mo sites", "cell": "Mo15Sc", "series": ["The ideal strength of bcc Mo in tension along [1 0 0], with a guest on 1 of 16 Mo sites", "The ideal strength of bcc Mo in tension along [1 0 0], by its share of Sc on Mo sites"], "definition": "The crystal is stretched along [1 0 0], which is z, with its atoms and the other five stresses relaxed. The x axis is along [0 1 0]. The guests form an ordered, neutral superlattice, whether or not so much would dissolve. Its planes of guests can set the peak, so a random solution's strength may be quite different. The ideal strength is the first peak of the true stress against the engineering strain, along a path that keeps the cell's periodicity and the symmetry that the load leaves. It is an upper bound for a crystal with no defects, and real ones usually fail far below it.", "method": "r²SCAN, PBEsol and RPBE each relaxed the crystal and followed its own path, in VASP 6.6.1 (a patched build), in a cell of 16 atoms with 432 k-points and Methfessel–Paxton smearing of 0.2 eV. All values are from plane waves to 600 eV and the PAW datasets Mo_sv_GW and Sc_sv_GW. Stresses were corrected for the basis's Pulay stress. An optimiser of ours relaxed whatever the load's symmetry leaves free, until what was left should change the stress by about 1% or 0.02 GPa, though a point, even the peak, can be some 6% high where the crystal is about to give way. The highest point was then nudged, within that symmetry, and relaxed again more tightly. A fall of under 2% or 0.12 GPa isn't counted as a peak. The peak is the highest calculated point, so its strain can be off by half a step, and its stress can be about 2% low. The runs had no spin, and at the highest stress a start from parallel moments found no lower state. With no load, the cell was also relaxed from a shake, which found nothing over 0.015 eV lower. The pure host's path, on its own usual k-mesh, was tested near its highest stress, and further back if it was unstable there. The test took the phonons by finite displacements (Phonopy), at the 32 wavevectors of a supercell of 32 atoms with 216 k-points, and long waves in every direction from the elastic constants under that stress. It misses instabilities at other wavevectors, and any that has healed by that strain. Wavevectors are in the conventional cell's reciprocal vectors. There is no spin–orbit coupling, zero-point motion or temperature.", "known_errors": "Values of this sort haven't been checked against measurements. In a sample of cases, a finer k-mesh with less smearing moved most peaks by under 1%, but several metals' by up to 7%. Where a curve pauses, the mesh can also decide whether that pause counts as the first peak, and so change the value severalfold. Single points in a second code, our DFT code, on the same structures gave most peak stresses within 2%, and all over 1 GPa within 6%. A metal's first slope is less certain than its peak. In tests of a metal with a guest, the finer mesh moved changes from the pure host of under 20% by up to 2 percentage points, so a smaller change means little.", "peak_stress_GPa": {"r2SCAN": 28.9, "PBEsol": 28.0, "RPBE": 25.0}, "strain_at_the_peak_percent": {"r2SCAN": 13.9, "PBEsol": 13.2, "RPBE": 13.2}, "how_the_path_ends": {"r2SCAN, PBEsol and RPBE": "The stress passes through a smooth peak."}, "earlier_instability": "Whether a distortion that the path forbids sets in earlier wasn't tested. In r²SCAN, in the pure host, no tested phonon or long wave is clearly unstable at a strain of 12.5%, where the stress is 100% of its highest.", "pure_host_peak_stress_on_the_same_k_points_GPa": {"r2SCAN": 31.6, "PBEsol": 30.1, "RPBE": 27.4}, "agreement_on_the_change": "The methods agree on the sign. They span 1.7 percentage points, or 21% of their mean size.", "unstrained_crystal": {"space_group": "Pm-3m (221)", "conventional_cell_to_which_the_indices_refer_as_a_mean_over_the_supercell": {"r2SCAN": {"a_ang": 3.163}, "PBEsol": {"a_ang": 3.141}, "RPBE": {"a_ang": 3.189}}, "volume_that_the_guest_adds_good_to_about_1_r2SCAN_ang3": 2.8, "structure_r2SCAN": {"cell_ang": [[0.0, 6.327, 0.0], [6.327, 0.0, 0.0], [0.0, 0.0, -6.327]], "atoms_ang": ["Mo 1.602 4.725 -4.725", "Mo 4.725 1.602 -4.725", "Mo 0.000 0.000 -3.163", "Mo 1.602 1.602 -1.602", "Mo 3.163 0.000 0.000", "Mo 0.000 3.163 0.000", "Mo 1.602 1.602 -4.725", "Mo 3.163 3.163 -3.163", "Mo 4.725 1.602 -1.602", "Mo 1.602 4.725 -1.602", "Mo 3.163 3.163 0.000", "Mo 4.725 4.725 -4.725", "Mo 0.000 3.163 -3.163", "Mo 3.163 0.000 -3.163", "Mo 4.725 4.725 -1.602", "Sc 0.000 0.000 0.000"]}}, "path_r2SCAN": {"columns": ["strain_percent", "stress_GPa", "energy_meV_per_atom", "volume_change_percent", "strain_along_x_percent", "strain_along_y_percent", "the_Mo–Mo_bond_that_stretches_most_ang"], "rows": ["0.0 | 0.0 | 0.0 | 0.0 | 0.0 | 0.0 | 3.203", "1.0 | 3.69 | 1.8 | 0.5 | -0.2 | -0.2 | 3.239", "2.5 | 8.81 | 11.0 | 1.2 | -0.6 | -0.6 | 3.292", "5.0 | 16.0 | 41.5 | 2.5 | -1.2 | -1.2 | 3.382", "7.5 | 21.7 | 87.0 | 3.6 | -1.8 | -1.8 | 3.475", "10.0 | 26.2 | 143.9 | 4.6 | -2.5 | -2.5 | 3.568", "12.5 | 28.8 | 208.5 | 5.5 | -3.2 | -3.2 | 3.674", "13.9 | 28.9 | 245.4 | 5.8 | -3.6 | -3.6 | 3.752", "15.0 | 28.7 | 274.7 | 6.0 | -4.0 | -4.0 | 3.809", "16.2 | 28.2 | 307.0 | 6.2 | -4.4 | -4.4 | 3.878", "17.5 | 27.6 | 338.4 | 6.4 | -4.8 | -4.8 | 3.941"]}, "path_PBEsol_strain_percent_and_stress_GPa": "0.0 -0.01; 1.0 3.61; 2.5 8.64; 5.0 16.0; 7.5 21.6; 10.0 25.9; 12.5 27.9; 13.2 28.0; 15.0 27.5; 17.5 25.6", "path_RPBE_strain_percent_and_stress_GPa": "0.0 0.0; 1.0 3.26; 2.5 7.8; 5.0 14.3; 7.5 19.4; 10.0 23.2; 12.5 25.0; 13.2 25.0; 15.0 24.6; 17.5 23.3", "at_the_highest_stress_r2SCAN": {"space_group": "P4/mmm (123)", "stresses_xx_yy_zz_yz_xz_xy_GPa_tension_positive": [0.02, 0.02, 28.9, 0.0, 0.0, 0.0], "bonds_in_the_cell_with_their_lengths_unstrained_and_here_ang": ["4 Mo–Mo: 3.20 to 3.75", "2 Mo–Sc: 3.16 to 3.60", "6 Mo–Mo: 3.16 to 3.60", "4 Mo–Mo: 3.12 to 3.45", "8 Mo–Mo: 2.73 to 2.84", "16 Mo–Mo: 2.75 to 2.86", "8 Mo–Sc: 2.77 to 2.87", "4 more sets", "12 Mo–Mo: 3.16 to 3.05", "4 Mo–Sc: 3.16 to 3.05", "8 Mo–Mo: 3.20 to 3.08"], "structure": {"cell_ang": [[0.0, 6.097, 0.0], [6.097, 0.0, 0.0], [0.0, 0.0, -7.205]], "atoms_ang": ["Mo 1.538 4.560 -5.329", "Mo 4.560 1.538 -5.329", "Mo 0.000 0.000 -3.603", "Mo 1.538 1.538 -1.876", "Mo 3.049 0.000 0.000", "Mo 0.000 3.049 0.000", "Mo 1.538 1.538 -5.329", "Mo 3.049 3.049 -3.603", "Mo 4.560 1.538 -1.876", "Mo 1.538 4.560 -1.876", "Mo 3.049 3.049 0.000", "Mo 4.560 4.560 -5.329", "Mo 0.000 3.049 -3.603", "Mo 3.049 0.000 -3.603", "Mo 4.560 4.560 -1.876", "Sc 0.000 0.000 0.000"]}}, "run_times": ["r²SCAN relaxation of the crystal, in VASP, 2 runs (1 atoms): 29 to 178 s each on 16 vCPUs (AMD EPYC).", "r²SCAN relaxations of the crystal with its guest, in VASP (16 atoms): 2,544 s on 32 vCPUs (Intel Xeon).", "r²SCAN relaxations along the path, in VASP, 5 runs (16 atoms): 918 to 2,197 s each on 32 vCPUs (AMD EPYC, Intel Xeon).", "r²SCAN relaxations along the path, in VASP, 2 runs (1 atoms): 404 to 839 s each on 16 vCPUs (AMD EPYC).", "r²SCAN phonons and stiffness of the unstrained crystal, in VASP (32 atoms): 2,504 s on 32 vCPUs (Intel Xeon).", "r²SCAN phonons and stiffness of the strained crystal, in VASP (32 atoms): 2,670 s on 32 vCPUs (Intel Xeon).", "r²SCAN single point at the peak, and a trial of moments, in VASP (16 atoms): 1,026 s on 32 vCPUs (Intel Xeon).", "PBEsol relaxation of the crystal, in VASP (16 atoms): 363 s on 32 vCPUs (AMD EPYC).", "PBEsol relaxations along the path, in VASP, 3 runs (16 atoms): 1,313 to 1,616 s each on 32 vCPUs (AMD EPYC).", "PBEsol relaxation of the crystal, in VASP (1 atoms): 20 s on 16 vCPUs (AMD EPYC).", "PBEsol relaxations along the path, in VASP (1 atoms): 135 s on 16 vCPUs (AMD EPYC).", "RPBE relaxation of the crystal, in VASP (16 atoms): 420 s on 32 vCPUs (AMD EPYC).", "RPBE relaxations along the path, in VASP, 3 runs (16 atoms): 921 to 1,764 s each on 32 vCPUs (AMD EPYC, Intel Xeon).", "RPBE relaxation of the crystal, in VASP (1 atoms): 20 s on 16 vCPUs (AMD EPYC).", "RPBE relaxations along the path, in VASP (1 atoms): 184 s on 16 vCPUs (AMD EPYC)."]}